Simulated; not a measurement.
{"material": "Pnma LaRhO₃(110) on P2/c YTaO₄(001)", "family": "junctions of semiconductors and insulators", "design": {"substrate": "YTaO4", "film": "LaRhO3", "fit": 1}, "method": "One abrupt interface between two stoichiometric slabs in vacuum, at 0 K, with the film strained to the substrate. Indices are on the axes of each space group's standard setting. Each crystal was relaxed beforehand in r²SCAN+rVV10 in VASP. The learned potential PET-MAD ranked its faces and endings, and with D3 chose the arrangement, and but for magnetic metals and some other magnets set the film's thinning and inner displacements and each slab's far face, which DFT holds as they are. r²SCAN+rVV10 in our DFT code (PAW, 480 eV, dipole correction) relaxed up to 6 Å on each side of the interface, and the same atoms of each slab alone, for up to three pairs of endings. The values are those of the pair with the highest work of separation less the cost of its two cuts, which is the potential's less what the bare slabs gain in DFT. Band edges are those of the unstrained bulk crystals in HSE06, plus any spin–orbit shift from r²SCAN in VASP, lined up by the atoms' potentials in each slab's middle, and followed to the interface along any field there.", "check_against_measurements": {"summary": "The valence offsets were compared with published measurements on 103 pairs, whatever face was measured, and the conduction offsets on 40, many of them derived from measured gaps. They were 0.91 and 0.93 eV off (root mean square). Half of the valence offsets were within 0.38 eV, but 19 missed by over 1 eV, and the worst by 3.9 eV. Sorted afterwards, those with a face that is said to be made neutral by a partly filled plane, or with a warning of a field, did no better than predicting no change, and those with a gap of over 6 eV were about 1.2 eV off. The work and the dipole are unchecked. About a fifth of the library was added after this comparison: most of its magnets, ordered alloys and semimetals, every crystal of over 24 atoms, and those with Pr, Nd or a noble gas.", "properties": {"valence offset": {"bar": "missed, with a mean error in a change of 0.92 eV, against a bar of 0.35 and 1.76 for predicting no change", "least_change_taken_as_resolved": "0.95 eV"}, "conduction offset": {"bar": "missed, with a mean error in a change of 0.70 eV, against a bar of 0.35 and 1.42 for predicting no change", "least_change_taken_as_resolved": "0.95 eV"}}}, "warnings": ["Nothing tests how far the two crystals would react in time, or whether this interface could be grown. Other faces, endings or oxygen contents can give very different values."], "caution": "Some of these results are doubtful; see the notes after them.", "substrate": {"formula": "YTaO4", "space_group": "P2/c", "lattice_lengths_A": [5.108, 5.432, 5.293], "face": "(001)", "cells_in_the_ending": 1, "outer_planes_before_relaxing": "O, O at 0.5 Å, YTa at 1.3 Å, O at 2.1 Å (the cut goes through a plane of O₂, and leaves it partly filled, with O)", "on_the_relaxed_bare_face": "each element's outermost atom lies at a depth of 0.0 Å for O, 1.1 Å for Ta and 1.1 Å for Y", "hse06_gap_eV": 5.63, "r2scan_rvv10_gap_without_spin_orbit_coupling_eV": 4.56, "spin_orbit_coupling_included": true, "bare_ionisation_energy_eV": 8.63, "bare_electron_affinity_eV": 3.0}, "film": {"formula": "LaRhO3", "space_group": "Pnma", "lattice_lengths_A": [5.721, 7.881, 5.514], "face": "(110)", "cells_in_the_ending": 1, "outer_planes_before_relaxing": "Rh, LaO at 0.8 Å, O₄ at 1.2 Å, LaO at 1.5 Å (the cut goes through a plane of Rh₂, and leaves it partly filled, with Rh)", "on_the_relaxed_bare_face": "each element's outermost atom lies at a depth of 0.0 Å for Rh, 0.2 Å for O and 0.3 Å for La", "note": "The lattice lengths are the unstrained crystal's, and the bare levels the strained film's.", "hse06_gap_eV": 2.15, "r2scan_rvv10_gap_without_spin_orbit_coupling_eV": 0.87, "spin_orbit_coupling_included": true, "bare_ionisation_energy_eV": 4.74, "bare_electron_affinity_eV": 2.59}, "fit": "1 cell of LaRhO₃(110) on 2 of YTaO₄(001), with [001] along [010], in 55.5 Å² and 184 atoms; the film is strained by +4.9% and −1.5% in the plane and −1.4% along its normal", "values": {"valence_offset_eV": 2.41, "conduction_offset_eV": -1.08, "work_of_separation_J_per_m2": 1.41, "shortest_distance_across_A": 2.03, "interface_dipole_eV": -1.48, "alignment": "straddling (type I), with the lower conduction edge in LaRhO₃ and the higher valence edge in LaRhO₃"}, "standard_errors": {}, "definitions": {"valence_offset_eV": "The film's valence edge less the substrate's.", "conduction_offset_eV": "The film's conduction edge less the substrate's.", "work_of_separation_J_per_m2": "The energy to part the interface into two relaxed slabs, with the film still strained.", "shortest_distance_across_A": "The shortest distance between an atom of the substrate and one of the film.", "interface_dipole_eV": "How far joining raises the film's levels against the substrate's, from where a common vacuum level puts them."}, "search": ["the learned potential PET-MAD, with D3's dispersion, relaxed 32 placings, and has a work of separation of 1.47 J/m² for this one", "YTaO₄ ends, before relaxing and in one cell of its face, in O, O at 0.5 Å, YTa at 1.3 Å, O at 2.1 Å (the cut goes through a plane of O₂, and leaves it partly filled, with O)", "LaRhO₃ ends, before relaxing and in one cell of its face, in Rh, LaO at 0.8 Å, O₄ at 1.2 Å, LaO at 1.5 Å (the cut goes through a plane of Rh₂, and leaves it partly filled, with Rh)"], "other_endings": [], "bonding": "shortest distance across 2.03 Å (Rh–O, the film's atom first); contacts within 1.17 times their covalent radii and 0.7 Å of both atoms' shortest: Rh–O 1.8 per nm² at 2.03 Å, O–Y 3.6 per nm² at 2.12–2.26 Å, La–O 7.2 per nm² at 2.45–2.76 Å", "structure": {"cell_A": [[0.0, 5.432, 0.0], [-10.216, 0.0, 0.0], [0.0, 0.0, 56.0]], "symbols": "O O Y Ta O O O O Y Ta O O O O Y Ta O O O O Y Ta O O O O Y Ta O O O O Y Ta O O O O Y Ta O O O O Y Ta O O O O Y Ta O O O O Y Ta O O O O Y Ta O O O O Y Ta O O O O Y Ta O O O O Y Ta O O Rh O La O O O O La O Rh Rh O La O O O O La O Rh Rh O La O O O O La O Rh Rh O La O O O O La O Rh Rh O La O O O O La O Rh Rh O La O O O O La O Rh Rh O La O O O O La O Rh Rh O La O O O O La O Rh Rh O La O O O O La O Rh Rh O La O O O O La O Rh", "substrate_atoms": 84, "positions_from_the_learned_potential_A": [[-4.91, 2.72, 7.45], [-1.8, 0.32, 7.62], [-3.28, 4.14, 8.54], [-0.7, 1.51, 8.5], [-4.49, 0.37, 9.25], [-2.02, 2.47, 9.59], [-4.66, 2.99, 10.06], [-2.07, 5.03, 10.32], [-3.46, 1.29, 11.14], [-0.89, 3.82, 11.15], [-4.86, 5.04, 11.96], [-2.24, 3.03, 12.37], [-4.97, 2.42, 12.58], [-2.38, 0.44, 13.0], [-3.75, 4.16, 13.79], [-1.2, 1.66, 13.79], [-0.02, 0.44, 14.58], [-2.53, 2.38, 15.06], [-0.17, 3.05, 15.14], [-2.68, 4.99, 15.63], [-4.06, 1.27, 16.42], [-1.5, 3.77, 16.42], [-0.32, 4.99, 17.21], [-2.83, 3.05, 17.69], [-0.47, 2.38, 17.77], [-2.98, 0.44, 18.25], [-4.36, 4.16, 19.05], [-1.8, 1.66, 19.05], [-0.62, 0.44, 19.84], [-3.11, 2.39, 20.3], [-0.74, 3.07, 20.52], [-3.31, 4.93, 20.91], [-4.6, 1.27, 21.67], [-2.07, 3.82, 21.74], [-1.16, 5.28, 22.51], [-3.28, 2.87, 22.9], [-0.81, 2.51, 23.27], [-3.65, 0.33, 23.57], [-4.87, 4.06, 24.23], [-2.05, 1.21, 24.09], [-1.04, 5.42, 25.1], [-2.52, 2.09, 25.62], [-10.01, 2.72, 7.45], [-6.91, 0.32, 7.62], [-8.39, 4.14, 8.54], [-5.81, 1.51, 8.5], [-9.6, 0.37, 9.25], [-7.12, 2.47, 9.59], [-9.77, 2.99, 10.06], [-7.18, 5.03, 10.32], [-8.57, 1.29, 11.14], [-6.0, 3.82, 11.15], [-9.97, 5.04, 11.96], [-7.35, 3.03, 12.37], [-10.08, 2.42, 12.58], [-7.49, 0.44, 13.0], [-8.86, 4.16, 13.79], [-6.31, 1.66, 13.79], [-5.13, 0.44, 14.58], [-7.64, 2.38, 15.06], [-5.28, 3.05, 15.14], [-7.79, 4.99, 15.63], [-9.16, 1.27, 16.42], [-6.61, 3.77, 16.42], [-5.43, 4.99, 17.21], [-7.94, 3.05, 17.69], [-5.58, 2.38, 17.77], [-8.09, 0.44, 18.25], [-9.46, 4.16, 19.05], [-6.91, 1.66, 19.05], [-5.73, 0.44, 19.84], [-8.25, 2.41, 20.26], [-5.87, 3.04, 20.45], [-8.4, 5.01, 20.88], [-9.73, 1.3, 21.7], [-7.23, 3.79, 21.66], [-6.16, 5.08, 22.54], [-8.45, 2.92, 22.83], [-5.99, 2.36, 23.13], [-8.78, 0.33, 23.6], [-9.59, 3.99, 24.69], [-7.26, 1.3, 24.19], [-6.48, 5.41, 25.19], [-7.89, 2.56, 25.37], [-5.04, 1.35, 48.54], [-3.67, 2.57, 48.55], [-1.35, 1.15, 48.19], [-6.93, 1.48, 48.34], [-9.65, 2.26, 47.99], [-8.97, 4.97, 47.9], [-1.68, 4.36, 47.93], [-6.96, 3.93, 47.75], [-4.73, 5.1, 47.7], [-3.34, 3.78, 46.97], [-8.4, 1.15, 46.95], [-2.21, 2.19, 46.29], [-0.11, 3.77, 46.17], [-5.18, 3.22, 45.96], [-8.04, 2.86, 45.81], [-7.03, 0.07, 45.76], [-10.1, 0.69, 45.76], [-4.81, 0.95, 45.51], [-2.71, 4.94, 45.36], [-1.57, 1.12, 44.65], [-6.65, 3.81, 44.65], [-0.51, 2.76, 43.99], [-8.55, 1.2, 43.81], [-3.31, 1.61, 43.63], [-6.31, 2.13, 43.52], [-5.25, 4.86, 43.53], [-8.26, 4.32, 43.41], [-3.01, 3.93, 43.24], [-0.83, 0.04, 43.07], [-10.01, 3.82, 42.38], [-4.9, 1.11, 42.38], [-8.97, 2.18, 41.7], [-6.8, 3.72, 41.53], [-1.55, 3.33, 41.35], [-4.55, 2.79, 41.23], [-3.5, 0.08, 41.24], [-6.5, 0.61, 41.14], [-1.26, 1.01, 40.96], [-9.29, 4.9, 40.79], [-8.25, 1.11, 40.1], [-3.14, 3.82, 40.1], [-7.22, 2.75, 39.41], [-5.03, 1.2, 39.24], [-10.0, 1.61, 39.07], [-2.78, 2.13, 38.96], [-1.73, 4.86, 38.97], [-4.73, 4.32, 38.85], [-9.7, 3.93, 38.68], [-7.52, 0.04, 38.51], [-6.49, 3.82, 37.82], [-1.38, 1.11, 37.82], [-5.44, 2.18, 37.13], [-3.27, 3.72, 36.96], [-8.24, 3.33, 36.79], [-1.03, 2.79, 36.66], [-10.19, 0.08, 36.68], [-2.98, 0.61, 36.57], [-7.95, 1.01, 36.39], [-5.76, 4.9, 36.23], [-4.72, 1.11, 35.54], [-9.83, 3.82, 35.54], [-3.7, 2.75, 34.85], [-1.5, 1.2, 34.68], [-6.47, 1.61, 34.5], [-9.47, 2.13, 34.4], [-8.42, 4.86, 34.4], [-1.21, 4.32, 34.28], [-6.17, 3.93, 34.11], [-4.0, 0.04, 33.94], [-2.96, 3.82, 33.26], [-8.07, 1.11, 33.26], [-1.92, 2.18, 32.57], [-9.96, 3.72, 32.4], [-4.71, 3.33, 32.22], [-7.72, 2.79, 32.1], [-6.67, 0.08, 32.12], [-9.57, 0.6, 31.94], [-4.42, 1.02, 31.83], [-2.16, 4.89, 31.73], [-1.17, 1.09, 31.0], [-6.32, 3.81, 30.95], [-0.24, 2.76, 30.33], [-8.04, 1.13, 29.92], [-2.9, 1.5, 29.95], [-5.85, 2.1, 29.98], [-4.85, 4.82, 29.97], [-7.9, 4.17, 29.62], [-2.62, 3.81, 29.72], [-0.57, 5.39, 29.42], [-9.79, 3.7, 28.66], [-4.65, 0.9, 28.72], [-8.98, 2.07, 27.98], [-6.92, 3.78, 27.38], [-1.27, 3.24, 27.69], [-4.94, 3.31, 26.21], [-3.32, 5.26, 27.73], [-6.36, 0.64, 27.93], [-0.85, 0.89, 27.36], [-9.2, 4.61, 26.88], [-3.11, 3.57, 26.83]], "relaxed_positions_A": [[-4.91, 2.72, 7.45], [-1.8, 0.32, 7.62], [-3.28, 4.14, 8.54], [-0.7, 1.51, 8.5], [-4.49, 0.37, 9.25], [-2.02, 2.47, 9.59], [-4.66, 2.99, 10.06], [-2.07, 5.03, 10.32], [-3.46, 1.29, 11.14], [-0.89, 3.82, 11.15], [-4.86, 5.04, 11.96], [-2.24, 3.03, 12.37], [-4.97, 2.42, 12.58], [-2.38, 0.44, 13.0], [-3.75, 4.16, 13.79], [-1.2, 1.66, 13.79], [-0.02, 0.44, 14.58], [-2.53, 2.38, 15.06], [-0.17, 3.05, 15.14], [-2.68, 4.99, 15.63], [-4.06, 1.27, 16.42], [-1.5, 3.77, 16.42], [-0.32, 4.99, 17.21], [-2.83, 3.05, 17.69], [-0.47, 2.38, 17.77], [-2.98, 0.44, 18.25], [-4.36, 4.16, 19.05], [-1.8, 1.66, 19.05], [-0.62, 0.44, 19.84], [-3.11, 2.38, 20.29], [-0.75, 3.07, 20.5], [-3.32, 4.94, 20.91], [-4.61, 1.27, 21.67], [-2.07, 3.82, 21.74], [-1.17, 5.28, 22.51], [-3.29, 2.9, 22.9], [-0.82, 2.51, 23.23], [-3.66, 0.37, 23.59], [-4.88, 4.07, 24.23], [-2.05, 1.24, 24.1], [-1.05, 5.45, 25.1], [-2.45, 2.19, 25.62], [-10.01, 2.72, 7.45], [-6.91, 0.32, 7.62], [-8.39, 4.14, 8.54], [-5.81, 1.51, 8.5], [-9.6, 0.37, 9.25], [-7.12, 2.47, 9.59], [-9.77, 2.99, 10.06], [-7.18, 5.03, 10.32], [-8.57, 1.29, 11.14], [-6.0, 3.82, 11.15], [-9.97, 5.04, 11.96], [-7.35, 3.03, 12.37], [-10.08, 2.42, 12.58], [-7.49, 0.44, 13.0], [-8.86, 4.16, 13.79], [-6.31, 1.66, 13.79], [-5.13, 0.44, 14.58], [-7.64, 2.38, 15.06], [-5.28, 3.05, 15.14], [-7.79, 4.99, 15.63], [-9.16, 1.27, 16.42], [-6.61, 3.77, 16.42], [-5.43, 4.99, 17.21], [-7.94, 3.05, 17.69], [-5.58, 2.38, 17.77], [-8.09, 0.44, 18.25], [-9.46, 4.16, 19.05], [-6.91, 1.66, 19.05], [-5.73, 0.44, 19.84], [-8.25, 2.41, 20.26], [-5.87, 3.05, 20.44], [-8.4, 5.01, 20.87], [-9.74, 1.3, 21.69], [-7.23, 3.79, 21.66], [-6.18, 5.1, 22.54], [-8.45, 2.93, 22.82], [-6.0, 2.37, 23.12], [-8.78, 0.34, 23.59], [-9.61, 4.01, 24.69], [-7.26, 1.29, 24.18], [-6.48, 5.41, 25.19], [-7.91, 2.55, 25.36], [-5.08, 1.32, 48.54], [-3.72, 2.54, 48.55], [-1.4, 1.12, 48.19], [-6.98, 1.45, 48.34], [-9.7, 2.23, 48.0], [-9.02, 4.94, 47.9], [-1.73, 4.33, 47.93], [-7.01, 3.9, 47.75], [-4.77, 5.07, 47.7], [-3.38, 3.75, 46.98], [-8.45, 1.12, 46.95], [-2.26, 2.16, 46.29], [-0.15, 3.74, 46.17], [-5.22, 3.19, 45.97], [-8.09, 2.84, 45.81], [-7.08, 0.05, 45.77], [-10.14, 0.66, 45.76], [-4.86, 0.93, 45.51], [-2.76, 4.92, 45.37], [-1.62, 1.1, 44.66], [-6.7, 3.79, 44.66], [-0.55, 2.73, 44.0], [-8.6, 1.18, 43.81], [-3.35, 1.58, 43.63], [-6.35, 2.1, 43.53], [-5.3, 4.83, 43.54], [-8.31, 4.29, 43.42], [-3.05, 3.9, 43.25], [-0.88, 0.02, 43.07], [-10.06, 3.79, 42.39], [-4.95, 1.08, 42.39], [-9.02, 2.15, 41.7], [-6.84, 3.69, 41.53], [-1.59, 3.3, 41.35], [-4.6, 2.76, 41.23], [-3.55, 0.05, 41.25], [-6.55, 0.58, 41.14], [-1.3, 0.98, 40.96], [-9.33, 4.87, 40.79], [-8.3, 1.08, 40.11], [-3.19, 3.8, 40.1], [-7.27, 2.73, 39.42], [-5.07, 1.18, 39.25], [-10.04, 1.58, 39.07], [-2.83, 2.1, 38.96], [-1.78, 4.83, 38.97], [-4.78, 4.29, 38.85], [-9.74, 3.9, 38.68], [-7.57, 0.02, 38.51], [-6.53, 3.79, 37.82], [-1.43, 1.08, 37.82], [-5.49, 2.15, 37.14], [-3.32, 3.69, 36.97], [-8.28, 3.3, 36.79], [-1.08, 2.76, 36.67], [-10.24, 0.05, 36.68], [-3.02, 0.58, 36.58], [-8.0, 0.98, 36.4], [-5.81, 4.87, 36.23], [-4.77, 1.08, 35.54], [-9.88, 3.8, 35.54], [-3.74, 2.73, 34.85], [-1.55, 1.18, 34.68], [-6.52, 1.58, 34.51], [-9.52, 2.1, 34.4], [-8.47, 4.83, 34.41], [-1.26, 4.29, 34.29], [-6.22, 3.9, 34.12], [-4.04, 0.02, 33.95], [-3.01, 3.79, 33.26], [-8.12, 1.08, 33.26], [-1.97, 2.15, 32.57], [-10.01, 3.69, 32.4], [-4.76, 3.3, 32.23], [-7.77, 2.76, 32.1], [-6.71, 0.05, 32.12], [-9.63, 0.58, 31.93], [-4.47, 0.99, 31.86], [-2.2, 4.86, 31.74], [-1.22, 1.07, 30.99], [-6.37, 3.78, 30.95], [-0.29, 2.74, 30.32], [-8.07, 1.11, 29.96], [-2.97, 1.43, 29.92], [-5.85, 2.05, 30.01], [-4.92, 4.79, 29.93], [-7.95, 4.12, 29.6], [-2.7, 3.76, 29.79], [-0.61, 5.38, 29.42], [-9.83, 3.68, 28.67], [-4.73, 0.89, 28.69], [-9.01, 2.04, 27.96], [-6.96, 3.79, 27.37], [-1.4, 3.33, 27.79], [-4.97, 3.23, 26.17], [-3.6, 5.34, 27.5], [-6.44, 0.65, 27.92], [-0.8, 0.92, 27.37], [-9.25, 4.59, 26.83], [-3.16, 3.64, 26.83]], "largest_force_eV_per_A": 0.018}, "notes_on_the_results": {"warnings": ["YTaO₄'s bare levels, and so the dipole, are those of its partly filled plane, and may be far from a real surface's. So may the line-up, where the crystals hardly bond.", "Alone, the slab of LaRhO₃ has states deep in its gap, as a face that isn't fully reconstructed does. Its bare levels, the dipole and the work may therefore be far from a real surface's, and so may the line-up where the crystals hardly bond.", "The joined cell has next to no gap in r²SCAN, so the offsets depend on how the states there are filled.", "The joined cell has rearranged, moving an atom of O in YTaO₄ by 1.3 Å and an atom of O in LaRhO₃ by 1.6 Å, and another search could end elsewhere.", "The crystals have begun to react or mix, and the values include that. These atoms have lost at least half of their shortest bonds to their own crystal, and are bonded to the other: 1 O of LaRhO₃ (from Rh to Y)."]}, "run_times": ["structure search with the learned potential PET-MAD and D3 (184 atoms): 358 s on 16 vCPUs (Intel Xeon).", "r²SCAN+rVV10 potentials and edges of a bulk crystal in our DFT code, 2 runs (12 to 20 atoms): 4 to 6 s each on 16 vCPUs (AMD EPYC).", "HSE06 band edges of a bulk crystal in our DFT code (12 atoms): 12 s on 16 vCPUs (AMD EPYC).", "HSE06 band edges of a bulk crystal in our DFT code (20 atoms): 7 s on 60 vCPUs (AMD EPYC).", "r²SCAN+rVV10 relaxation of a slab in our DFT code, 3 runs (84 to 184 atoms): 89 to 1,219 s each on 16 vCPUs (AMD EPYC).", "r²SCAN+rVV10 single point of a slab in our DFT code, 3 runs (84 to 184 atoms): 43 to 253 s each on 16 vCPUs (AMD EPYC)."]}